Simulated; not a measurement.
{"material": "I4/mmm Sr₂ZnN₂(110) on Pnma Cd₂GeAs₄(001)", "family": "junctions of semiconductors and insulators", "design": {"substrate": "Cd2GeAs4", "film": "Sr2ZnN2", "fit": 1}, "method": "One abrupt interface between two stoichiometric slabs in vacuum, at 0 K, with the film strained to the substrate. Indices are on the axes of each space group's standard setting. Each crystal was relaxed beforehand in r²SCAN+rVV10 in VASP. The learned potential PET-MAD ranked its faces and endings, and with D3 chose the arrangement, and but for magnetic metals and some other magnets set the film's thinning and inner displacements and each slab's far face, which DFT holds as they are. r²SCAN+rVV10 in our DFT code (PAW, 480 eV, dipole correction) relaxed up to 6 Å on each side of the interface, and the same atoms of each slab alone, for up to three pairs of endings. The values are those of the pair with the highest work of separation less the cost of its two cuts, which is the potential's less what the bare slabs gain in DFT. Band edges are those of the unstrained bulk crystals in HSE06, plus any spin–orbit shift, lined up by the atoms' potentials in each slab's middle, and followed to the interface along any field there. The spin–orbit shifts of Cd₂GeAs₄ and Sr₂ZnN₂ are from r²SCAN in VASP.", "check_against_measurements": {"summary": "The valence offsets were compared with published measurements on 103 pairs, whatever face was measured, and the conduction offsets on 40, many of them derived from measured gaps. They were 0.91 and 0.93 eV off (root mean square). Half of the valence offsets were within 0.38 eV, but 19 missed by over 1 eV, and the worst by 3.9 eV. Sorted afterwards, those with a face that is said to be made neutral by a partly filled plane, or with a warning of a field, did no better than predicting no change, and those with a gap of over 6 eV were about 1.2 eV off. The work and the dipole are unchecked. About a fifth of the library was added after this comparison: most of its magnets, ordered alloys and semimetals, every crystal of over 24 atoms, and those with Pr, Nd or a noble gas.", "properties": {"valence offset": {"bar": "missed, with a mean error in a change of 0.92 eV, against a bar of 0.35 and 1.76 for predicting no change", "least_change_taken_as_resolved": "0.95 eV"}, "conduction offset": {"bar": "missed, with a mean error in a change of 0.70 eV, against a bar of 0.35 and 1.42 for predicting no change", "least_change_taken_as_resolved": "0.95 eV"}}}, "known_limit": "Our DFT code often warns that a k-mesh, which is shifted off Γ, lacks the crystal's symmetry. For 107 bulk crystals with that warning, the HSE06 gaps were within 0.1 eV of VASP's. Its effect on the slabs is untested.", "warnings": ["Only those faces of Cd₂GeAs₄ that have small cells were tried, so it may have one of lower energy.", "Nothing tests how far the two crystals would react in time, or whether this interface could be grown. Other faces, endings or oxygen contents can give very different values."], "caution": "Some of these results are doubtful; see the notes after them.", "substrate": {"formula": "Cd2GeAs4", "space_group": "Pnma", "lattice_lengths_A": [7.23, 7.416, 12.73], "face": "(001)", "cells_in_the_ending": 1, "outer_planes_before_relaxing": "As₂, Cd₂ at 0.6 Å, GeAs at 1.2 Å, As at 1.7 Å", "on_the_relaxed_bare_face": "each element's outermost atom lies at a depth of 0.0 Å for As, 1.2 Å for Cd and 1.3 Å for Ge", "hse06_gap_eV": 0.73, "r2scan_rvv10_gap_without_spin_orbit_coupling_eV": 0.57, "spin_orbit_coupling_included": true, "bare_ionisation_energy_eV": 4.81, "bare_electron_affinity_eV": 4.08}, "film": {"formula": "Sr2ZnN2", "space_group": "I4/mmm", "lattice_lengths_A": [3.841, 3.841, 12.784], "face": "(110)", "cells_in_the_ending": 1, "outer_planes_before_relaxing": "Sr₂ZnN₂, Sr₂ZnN₂ at 2.7 Å", "on_the_relaxed_bare_face": "each element's outermost atom lies at a depth of 0.0 Å for Zn, 0.0 Å for Sr and 0.1 Å for N", "note": "The lattice lengths are the unstrained crystal's, and the bare levels the strained film's.", "hse06_gap_eV": 1.62, "r2scan_rvv10_gap_without_spin_orbit_coupling_eV": 1.08, "spin_orbit_coupling_included": true, "bare_ionisation_energy_eV": 3.91, "bare_electron_affinity_eV": 2.29}, "fit": "3 cells of Sr₂ZnN₂(110) on 2 of Cd₂GeAs₄(001), with [1-1-1] along [100], in 107.2 Å² and 247 atoms; the film is strained by +4.8% and −1.8% in the plane and −0.8% along its normal", "values": {"valence_offset_eV": -1.25, "conduction_offset_eV": -0.36, "work_of_separation_J_per_m2": 0.59, "shortest_distance_across_A": 1.93, "interface_dipole_eV": -2.15, "alignment": "staggered (type II), with the lower conduction edge in Sr₂ZnN₂ and the higher valence edge in Cd₂GeAs₄"}, "standard_errors": {}, "definitions": {"valence_offset_eV": "The film's valence edge less the substrate's.", "conduction_offset_eV": "The film's conduction edge less the substrate's.", "work_of_separation_J_per_m2": "The energy to part the interface into two relaxed slabs, with the film still strained.", "shortest_distance_across_A": "The shortest distance between an atom of the substrate and one of the film.", "interface_dipole_eV": "How far joining raises the film's levels against the substrate's, from where a common vacuum level puts them."}, "search": ["the learned potential PET-MAD, with D3's dispersion, relaxed 32 placings, and has a work of separation of 0.73 J/m² for this one", "Cd₂GeAs₄ ends, before relaxing and in one cell of its face, in As₂, Cd₂ at 0.6 Å, GeAs at 1.2 Å, As at 1.7 Å", "Sr₂ZnN₂ ends, before relaxing and in one cell of its face, in Sr₂ZnN₂, Sr₂ZnN₂ at 2.7 Å"], "other_endings": [], "bonding": "shortest distance across 1.93 Å (N–As, the film's atom first); contacts within 1.17 times their covalent radii and 0.7 Å of both atoms' shortest: N–As 0.9 per nm² at 1.93 Å, N–Cd 1.9 per nm² at 2.27–2.37 Å, Zn–Cd 1.9 per nm² at 2.93–3.01 Å, Sr–As 4.7 per nm² at 3.05–3.27 Å, Sr–Cd 0.9 per nm² at 3.41 Å, Sr–Ge 0.9 per nm² at 3.54 Å", "structure": {"cell_A": [[7.23, 0.0, 0.0], [0.0, 14.833, 0.0], [0.0, 0.0, 61.44]], "symbols": "As As Cd Cd Ge As As As As Ge Cd Cd As As As As Cd Cd Ge As As As As Ge Cd Cd As As As As Cd Cd Ge As As As As Ge Cd Cd As As As As Cd Cd Ge As As As As Ge Cd Cd As As As As Cd Cd Ge As As As As Ge Cd Cd As As As As Cd Cd Ge As As As As Ge Cd Cd As As As As Cd Cd Ge As As As As Ge Cd Cd As As As As Cd Cd Ge As As As As Ge Cd Cd As As Sr Sr Zn N N Sr Sr Zn N N Sr Sr Zn N N Sr Sr Zn N N Sr Sr Zn N N Sr Sr Zn N N Sr Sr Zn N N Sr Sr Zn N N Sr Sr Zn N N Sr Sr Zn N N Sr Sr Zn N N Sr Sr Zn N N Sr Sr Zn N N Sr Sr Zn N N Sr Sr Zn N N Sr Sr Zn N N Sr Sr Zn N N Sr Sr Zn N N Sr Sr Zn N N Sr Sr Zn N N Sr Sr Zn N N Sr Sr Zn N N Sr Sr Zn N N Sr Sr Zn N N Sr Sr Zn N N Sr Sr Zn N N Sr Sr Zn N N", "substrate_atoms": 112, "positions_from_the_learned_potential_A": [[0.28, 3.78, 6.91], [0.27, 7.35, 6.9], [2.63, 7.42, 8.04], [2.63, 3.7, 8.05], [6.76, 1.86, 8.21], [6.48, 5.56, 8.25], [4.38, 1.85, 8.79], [2.92, 5.56, 9.96], [0.81, 1.85, 10.33], [0.54, 5.56, 10.36], [4.31, 0.21, 10.99], [4.31, 3.51, 10.98], [6.9, 3.62, 11.56], [6.9, 0.08, 11.56], [3.29, 3.61, 13.44], [3.29, 0.1, 13.44], [0.67, 0.19, 14.01], [0.67, 3.52, 14.01], [4.19, 5.56, 14.62], [4.44, 1.85, 14.69], [6.56, 5.56, 15.15], [0.68, 1.85, 16.18], [2.79, 5.56, 16.65], [3.04, 1.85, 16.72], [6.56, 7.23, 17.32], [6.56, 3.9, 17.32], [3.94, 3.81, 17.9], [3.94, 7.32, 17.9], [0.33, 3.81, 19.8], [0.33, 7.32, 19.8], [2.95, 7.23, 20.38], [2.95, 3.9, 20.38], [6.65, 1.85, 20.98], [6.4, 5.56, 21.05], [4.29, 1.85, 21.52], [2.94, 5.56, 22.55], [0.83, 1.85, 23.01], [0.58, 5.56, 23.08], [4.28, 0.19, 23.69], [4.28, 3.52, 23.69], [6.91, 3.61, 24.26], [6.91, 0.1, 24.26], [3.23, 3.57, 26.16], [3.2, 0.15, 26.1], [0.64, 0.54, 26.76], [0.58, 3.62, 26.8], [4.2, 5.45, 27.38], [4.44, 1.83, 27.37], [6.55, 5.56, 28.02], [0.73, 2.06, 29.28], [2.85, 5.34, 29.46], [3.16, 1.73, 29.48], [6.15, 8.36, 30.68], [7.2, 4.68, 30.41], [4.2, 3.65, 30.76], [3.63, 7.28, 30.7], [0.28, 11.2, 6.91], [0.27, 14.76, 6.9], [2.63, 0.0, 8.04], [2.63, 11.12, 8.05], [6.76, 9.27, 8.21], [6.48, 12.98, 8.25], [4.38, 9.27, 8.79], [2.92, 12.98, 9.96], [0.81, 9.27, 10.33], [0.54, 12.98, 10.36], [4.31, 7.63, 10.99], [4.31, 10.92, 10.98], [6.9, 11.04, 11.56], [6.9, 7.5, 11.56], [3.29, 11.03, 13.44], [3.29, 7.51, 13.44], [0.67, 7.61, 14.01], [0.67, 10.93, 14.01], [4.19, 12.98, 14.62], [4.44, 9.27, 14.69], [6.56, 12.98, 15.15], [0.68, 9.27, 16.18], [2.79, 12.98, 16.65], [3.04, 9.27, 16.72], [6.56, 14.64, 17.32], [6.56, 11.31, 17.32], [3.94, 11.22, 17.9], [3.94, 14.73, 17.9], [0.33, 11.22, 19.8], [0.33, 14.73, 19.8], [2.95, 14.64, 20.38], [2.95, 11.31, 20.38], [6.65, 9.27, 20.98], [6.4, 12.98, 21.05], [4.29, 9.27, 21.52], [2.94, 12.98, 22.55], [0.83, 9.27, 23.01], [0.58, 12.98, 23.08], [4.28, 7.61, 23.69], [4.28, 10.93, 23.69], [6.91, 11.03, 24.26], [6.91, 7.51, 24.26], [3.31, 10.92, 26.11], [3.26, 7.37, 26.18], [0.63, 7.46, 26.75], [0.74, 10.96, 26.66], [4.14, 12.98, 27.11], [4.43, 9.14, 27.37], [6.56, 13.13, 27.45], [0.67, 9.2, 28.87], [2.84, 12.9, 29.15], [3.04, 9.23, 29.37], [6.51, 14.73, 29.67], [6.43, 11.37, 29.37], [4.05, 11.18, 30.43], [4.03, 14.53, 30.53], [1.17, 7.59, 54.47], [0.37, 10.99, 54.47], [4.38, 9.29, 54.54], [6.11, 8.65, 54.43], [2.66, 9.93, 54.43], [2.46, 10.03, 51.82], [6.31, 8.56, 51.82], [5.59, 11.77, 51.86], [0.09, 11.14, 51.86], [1.45, 7.44, 51.86], [1.25, 7.56, 49.15], [0.3, 11.01, 49.15], [6.8, 14.23, 49.15], [6.13, 8.74, 49.15], [2.65, 9.85, 49.15], [2.45, 10.03, 46.45], [6.32, 8.54, 46.45], [5.59, 11.76, 46.45], [0.11, 11.21, 46.45], [1.44, 7.38, 46.45], [1.25, 7.56, 43.76], [0.3, 11.01, 43.76], [4.39, 9.29, 43.76], [6.13, 8.74, 43.76], [2.65, 9.85, 43.76], [2.45, 10.03, 41.06], [6.32, 8.54, 41.06], [5.59, 11.76, 41.06], [0.11, 11.21, 41.06], [1.44, 7.38, 41.06], [1.25, 7.56, 38.37], [0.3, 11.01, 38.37], [4.39, 9.29, 38.37], [6.13, 8.74, 38.37], [2.65, 9.85, 38.37], [2.46, 10.06, 35.76], [6.34, 8.57, 35.68], [5.57, 11.77, 35.66], [0.06, 11.1, 35.62], [1.43, 7.37, 35.62], [1.37, 7.69, 33.01], [0.44, 11.06, 33.0], [4.38, 9.32, 33.0], [6.16, 8.65, 32.91], [2.66, 9.89, 33.27], [3.58, 12.54, 54.47], [2.78, 1.11, 54.47], [6.79, 14.24, 54.54], [1.29, 13.6, 54.43], [5.07, 0.04, 54.43], [4.87, 0.14, 51.82], [1.49, 13.5, 51.82], [0.77, 1.88, 51.86], [2.5, 1.25, 51.86], [3.86, 12.39, 51.86], [3.66, 12.5, 49.15], [2.71, 1.13, 49.15], [1.98, 4.34, 49.15], [1.31, 13.68, 49.15], [5.06, 14.8, 49.15], [4.86, 0.14, 46.45], [1.5, 13.49, 46.45], [0.77, 1.87, 46.45], [2.52, 1.32, 46.45], [3.85, 12.32, 46.45], [3.66, 12.5, 43.76], [2.71, 1.13, 43.76], [6.8, 14.23, 43.76], [1.31, 13.68, 43.76], [5.06, 14.8, 43.76], [4.86, 0.14, 41.06], [1.5, 13.49, 41.06], [0.77, 1.87, 41.06], [2.52, 1.32, 41.06], [3.85, 12.32, 41.06], [3.66, 12.5, 38.37], [2.71, 1.13, 38.37], [6.8, 14.23, 38.37], [1.31, 13.68, 38.37], [5.06, 14.8, 38.37], [4.84, 0.14, 35.75], [1.47, 13.49, 35.73], [0.76, 1.93, 35.63], [2.49, 1.33, 35.61], [3.85, 12.42, 35.72], [3.6, 12.57, 33.11], [2.7, 0.98, 33.0], [6.8, 14.22, 33.08], [1.27, 13.56, 33.15], [5.13, 0.14, 33.27], [5.99, 2.65, 54.47], [5.19, 6.05, 54.47], [1.97, 4.35, 54.54], [3.7, 3.71, 54.43], [0.25, 4.98, 54.43], [0.05, 5.08, 51.82], [3.9, 3.61, 51.82], [3.18, 6.82, 51.86], [4.91, 6.2, 51.86], [6.27, 2.5, 51.86], [6.07, 2.61, 49.15], [5.12, 6.07, 49.15], [4.39, 9.29, 49.15], [3.72, 3.79, 49.15], [0.24, 4.91, 49.15], [0.04, 5.09, 46.45], [3.91, 3.6, 46.45], [3.18, 6.81, 46.45], [4.93, 6.26, 46.45], [6.26, 2.44, 46.45], [6.07, 2.61, 43.76], [5.12, 6.07, 43.76], [1.98, 4.34, 43.76], [3.72, 3.79, 43.76], [0.24, 4.91, 43.76], [0.04, 5.09, 41.06], [3.91, 3.6, 41.06], [3.18, 6.81, 41.06], [4.93, 6.26, 41.06], [6.26, 2.44, 41.06], [6.07, 2.61, 38.37], [5.12, 6.07, 38.37], [1.98, 4.34, 38.37], [3.72, 3.79, 38.37], [0.24, 4.91, 38.37], [0.06, 5.08, 35.73], [3.91, 3.6, 35.75], [3.17, 6.79, 35.62], [4.91, 6.15, 35.56], [6.26, 2.61, 35.61], [6.08, 2.46, 33.02], [5.21, 6.08, 33.04], [1.92, 4.3, 32.66], [3.67, 3.67, 32.58], [0.22, 4.92, 32.67]], "relaxed_positions_A": [[0.28, 3.78, 6.91], [0.27, 7.35, 6.9], [2.63, 7.42, 8.04], [2.63, 3.7, 8.05], [6.76, 1.86, 8.21], [6.48, 5.56, 8.25], [4.38, 1.85, 8.79], [2.92, 5.56, 9.96], [0.81, 1.85, 10.33], [0.54, 5.56, 10.36], [4.31, 0.21, 10.99], [4.31, 3.51, 10.98], [6.9, 3.62, 11.56], [6.9, 0.08, 11.56], [3.29, 3.61, 13.44], [3.29, 0.1, 13.44], [0.67, 0.19, 14.01], [0.67, 3.52, 14.01], [4.19, 5.56, 14.62], [4.44, 1.85, 14.69], [6.56, 5.56, 15.15], [0.68, 1.85, 16.18], [2.79, 5.56, 16.65], [3.04, 1.85, 16.72], [6.56, 7.23, 17.32], [6.56, 3.9, 17.32], [3.94, 3.81, 17.9], [3.94, 7.32, 17.9], [0.33, 3.81, 19.8], [0.33, 7.32, 19.8], [2.95, 7.23, 20.38], [2.95, 3.9, 20.38], [6.65, 1.85, 20.98], [6.4, 5.56, 21.05], [4.29, 1.85, 21.52], [2.94, 5.56, 22.55], [0.83, 1.85, 23.01], [0.58, 5.56, 23.08], [4.28, 0.19, 23.69], [4.28, 3.52, 23.69], [6.91, 3.61, 24.26], [6.91, 0.1, 24.26], [3.22, 3.57, 26.19], [3.17, 0.16, 26.13], [0.58, 0.49, 26.82], [0.55, 3.52, 26.84], [4.23, 5.44, 27.39], [4.45, 1.84, 27.37], [6.57, 5.53, 28.04], [0.74, 1.92, 29.41], [2.89, 5.36, 29.51], [3.18, 1.72, 29.5], [6.15, 8.48, 30.67], [7.26, 4.54, 30.41], [4.24, 3.67, 30.77], [3.65, 7.33, 30.7], [0.28, 11.2, 6.91], [0.27, 14.76, 6.9], [2.63, 0.0, 8.04], [2.63, 11.12, 8.05], [6.76, 9.27, 8.21], [6.48, 12.98, 8.25], [4.38, 9.27, 8.79], [2.92, 12.98, 9.96], [0.81, 9.27, 10.33], [0.54, 12.98, 10.36], [4.31, 7.63, 10.99], [4.31, 10.92, 10.98], [6.9, 11.04, 11.56], [6.9, 7.5, 11.56], [3.29, 11.03, 13.44], [3.29, 7.51, 13.44], [0.67, 7.61, 14.01], [0.67, 10.93, 14.01], [4.19, 12.98, 14.62], [4.44, 9.27, 14.69], [6.56, 12.98, 15.15], [0.68, 9.27, 16.18], [2.79, 12.98, 16.65], [3.04, 9.27, 16.72], [6.56, 14.64, 17.32], [6.56, 11.31, 17.32], [3.94, 11.22, 17.9], [3.94, 14.73, 17.9], [0.33, 11.22, 19.8], [0.33, 14.73, 19.8], [2.95, 14.64, 20.38], [2.95, 11.31, 20.38], [6.65, 9.27, 20.98], [6.4, 12.98, 21.05], [4.29, 9.27, 21.52], [2.94, 12.98, 22.55], [0.83, 9.27, 23.01], [0.58, 12.98, 23.08], [4.28, 7.61, 23.69], [4.28, 10.93, 23.69], [6.91, 11.03, 24.26], [6.91, 7.51, 24.26], [3.26, 10.91, 26.11], [3.25, 7.35, 26.2], [0.6, 7.5, 26.78], [0.68, 11.03, 26.7], [4.18, 12.96, 27.11], [4.39, 9.15, 27.38], [6.54, 13.13, 27.49], [0.59, 9.28, 28.84], [2.92, 12.91, 29.17], [2.95, 9.25, 29.36], [6.87, 14.35, 30.16], [6.67, 11.63, 29.74], [4.07, 11.12, 30.41], [4.15, 14.55, 30.47], [1.21, 7.63, 54.48], [0.41, 11.03, 54.48], [4.42, 9.33, 54.54], [6.15, 8.69, 54.43], [2.7, 9.97, 54.43], [2.5, 10.07, 51.82], [6.35, 8.59, 51.82], [5.63, 11.8, 51.86], [0.13, 11.18, 51.86], [1.49, 7.48, 51.86], [1.29, 7.6, 49.15], [0.34, 11.05, 49.15], [6.84, 14.27, 49.15], [6.18, 8.77, 49.15], [2.69, 9.89, 49.15], [2.49, 10.07, 46.46], [6.37, 8.58, 46.46], [5.63, 11.8, 46.46], [0.15, 11.25, 46.45], [1.48, 7.42, 46.46], [1.29, 7.6, 43.76], [0.34, 11.05, 43.76], [4.43, 9.32, 43.76], [6.18, 8.77, 43.76], [2.69, 9.89, 43.76], [2.49, 10.07, 41.07], [6.37, 8.58, 41.07], [5.63, 11.8, 41.07], [0.15, 11.25, 41.07], [1.48, 7.42, 41.07], [1.29, 7.6, 38.37], [0.34, 11.05, 38.37], [4.43, 9.32, 38.37], [6.18, 8.77, 38.37], [2.69, 9.89, 38.37], [2.5, 10.11, 35.74], [6.38, 8.63, 35.62], [5.63, 11.8, 35.7], [0.11, 11.13, 35.67], [1.47, 7.39, 35.65], [1.41, 7.72, 32.97], [0.56, 11.14, 32.92], [4.43, 9.32, 33.0], [6.21, 8.66, 32.93], [2.72, 9.89, 33.31], [3.62, 12.58, 54.48], [2.82, 1.14, 54.48], [6.83, 14.28, 54.54], [1.33, 13.64, 54.43], [5.11, 0.08, 54.43], [4.91, 0.18, 51.82], [1.53, 13.54, 51.82], [0.81, 1.92, 51.86], [2.54, 1.29, 51.86], [3.9, 12.43, 51.86], [3.7, 12.54, 49.15], [2.75, 1.16, 49.15], [2.02, 4.38, 49.15], [1.36, 13.72, 49.15], [5.1, 14.83, 49.15], [4.9, 0.18, 46.46], [1.55, 13.52, 46.46], [0.81, 1.91, 46.46], [2.56, 1.36, 46.45], [3.89, 12.36, 46.46], [3.7, 12.54, 43.76], [2.75, 1.16, 43.76], [6.84, 14.27, 43.76], [1.36, 13.72, 43.76], [5.1, 14.83, 43.76], [4.9, 0.18, 41.07], [1.55, 13.52, 41.07], [0.81, 1.91, 41.07], [2.56, 1.36, 41.07], [3.89, 12.36, 41.07], [3.7, 12.54, 38.37], [2.75, 1.16, 38.37], [6.84, 14.27, 38.37], [1.36, 13.72, 38.37], [5.1, 14.83, 38.37], [4.88, 0.17, 35.75], [1.52, 13.52, 35.73], [0.8, 1.96, 35.65], [2.53, 1.38, 35.65], [3.92, 12.45, 35.76], [3.74, 12.6, 33.07], [2.78, 0.97, 32.93], [6.92, 14.23, 33.08], [1.42, 13.6, 33.24], [5.25, 0.14, 33.32], [6.03, 2.69, 54.48], [5.23, 6.09, 54.48], [2.01, 4.39, 54.54], [3.74, 3.75, 54.43], [0.29, 5.02, 54.43], [0.09, 5.12, 51.82], [3.94, 3.65, 51.82], [3.22, 6.86, 51.86], [4.95, 6.24, 51.86], [6.31, 2.54, 51.86], [6.11, 2.65, 49.15], [5.16, 6.11, 49.15], [4.43, 9.32, 49.15], [3.77, 3.83, 49.15], [0.28, 4.95, 49.15], [0.08, 5.12, 46.46], [3.96, 3.64, 46.46], [3.22, 6.85, 46.46], [4.97, 6.3, 46.45], [6.3, 2.47, 46.46], [6.11, 2.65, 43.76], [5.16, 6.11, 43.76], [2.02, 4.38, 43.76], [3.77, 3.83, 43.76], [0.28, 4.95, 43.76], [0.08, 5.12, 41.07], [3.96, 3.64, 41.07], [3.22, 6.85, 41.07], [4.97, 6.3, 41.07], [6.3, 2.47, 41.07], [6.11, 2.65, 38.37], [5.16, 6.11, 38.37], [2.02, 4.38, 38.37], [3.77, 3.83, 38.37], [0.28, 4.95, 38.37], [0.09, 5.12, 35.67], [3.96, 3.62, 35.68], [3.22, 6.82, 35.62], [4.94, 6.17, 35.58], [6.31, 2.64, 35.65], [6.15, 2.46, 32.99], [5.27, 6.1, 32.98], [1.99, 4.32, 32.68], [3.74, 3.69, 32.64], [0.28, 4.93, 32.73]], "largest_force_eV_per_A": 0.055}, "notes_on_the_results": {"warnings": ["The joined cell has rearranged, moving an atom of Cd in Cd₂GeAs₄ by 1.5 Å, and another search could end elsewhere.", "The comparison with measurements had no search of the whole zone, and took every spin–orbit shift from r²SCAN, so it doesn't test how the edges of Cd₂GeAs₄ are found here."]}, "run_times": ["structure search with the learned potential PET-MAD and D3 (247 atoms): 356 s on 16 vCPUs (AMD EPYC).", "r²SCAN+rVV10 potentials and edges of a bulk crystal in our DFT code, 2 runs (5 to 28 atoms): 4 to 20 s each on 16 vCPUs (AMD EPYC).", "HSE06 band edges of a bulk crystal in our DFT code (28 atoms): 53 s on 60 vCPUs (AMD EPYC).", "HSE06 band edges of a bulk crystal in our DFT code (5 atoms): 6 s on 16 vCPUs (AMD EPYC).", "r²SCAN+rVV10 relaxation of a slab in our DFT code, 3 runs (112 to 247 atoms): 130 to 3,121 s each on 16 vCPUs (AMD EPYC, Intel Xeon).", "r²SCAN+rVV10 single point of a slab in our DFT code (247 atoms): 1,357 s on 60 vCPUs (Intel Xeon).", "r²SCAN+rVV10 single point of a slab in our DFT code, 2 runs (112 to 135 atoms): 95 to 321 s each on 16 vCPUs (AMD EPYC).", "HSE06 band edges of Cd₂GeAs₄, at listed points and over the zone, in our DFT code (28 atoms): 30 s on 16 vCPUs (AMD EPYC).", "HSE06 band edges of Sr₂ZnN₂, at listed points and over the zone, in our DFT code (5 atoms): 13 s on 16 vCPUs (Intel Xeon)."]}